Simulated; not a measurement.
{"formula": "Rb6Zn4Sn5S17", "space_group": "I-4m2", "property": "Bader charges", "method": {"name": "r²SCAN+rVV10, with Bader's analysis of the density", "program": "our DFT code", "known_error": "In our tests on over 100 crystals, our DFT code's and VASP's mean charges of an element differed by 0.01 e in the median, and by about 0.3 e at most, in perchlorates, where our DFT code's match a calculation with all the electrons."}, "notes": ["Sites are numbered by element in the order of the structure's list, and are given only where an element's atoms differ by 0.05 e or more.", "A Bader charge is not an oxidation state: in a salt it's usually smaller, and in an alloy it also counts how the atoms share the space.", "Our own script averages the atoms' charges, and gives any maximum of the density on a bond between two like atoms of a non-metal or metalloid to those atoms.", "The values leave out spin–orbit coupling.", "The remaining notes are on the crystal's structure and ground state.", "The gap in r²SCAN+rVV10 is typically 20 to 30% too narrow, by our tests."], "values": {"mean_charges_e": {"Rb": 0.84, "Zn": 0.93, "Sn": 1.6, "S": -0.99}, "charges_of_unlike_sites_e": {"Rb1": 0.83, "Rb2": 0.92, "Rb3": 0.83, "S1": -1.02, "S2": -1.0, "S3": -0.91, "S4": -1.01}, "mean_basin_volumes_Å3": {"Rb": 28.6, "Zn": 13.2, "Sn": 18.0, "S": 34.2}}, "structure": {"cell": {"a": 13.893, "c": 9.771}, "sites": [["Rb", "2a", 0, 0, 0], ["Rb", "2c", 0, 0.5, 0.25], ["Rb", "8g", 0.2584, 0.2584, 0], ["Zn", "8i", 0.1373, 0, 0.6362], ["Sn", "2d", 0, 0.5, 0.75], ["Sn", "8i", 0.2241, 0, 0.2805], ["S", "2b", 0, 0, 0.5], ["S", "8i", 0.2815, 0, 0.5109], ["S", "8i", 0.3562, 0, 0.1102], ["S", "16j", 0.135, 0.1409, 0.2236]], "relaxed_in": "r²SCAN+rVV10", "starting_structure": "a guess, made by putting other elements into another crystal's structure, and relaxing or resizing it with learned potentials"}, "ground_state": {"method": "r²SCAN+rVV10", "program": "our DFT code", "energy_above_hull_meV_per_atom": 13, "magnetic_order": "none"}, "notes_on_the_results": {"notes": ["The basins leave out 5% of the cell, where the density is under 0.001 electrons per bohr³.", "The remaining notes are on the crystal's structure and ground state.", "The crystal's relaxation began in space group C2 with 32 atoms in the primitive cell, and ended within 0.03 Å of the higher symmetry of space group I-4m2."]}, "run_times": {"this_property": ["Our DFT code, r²SCAN+rVV10 single point with Bader charges (32 atoms, 48 k-points): 34 s on 16 vCPUs (AMD EPYC)."]}}